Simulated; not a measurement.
{"property": "how strain changes a point defect's energies", "host": "fluorite-type CaF2", "formula": "CaF2", "defect": "O on a site of F paired with a vacancy of Ca", "symbol": "O_F–v_Ca", "method": "Plane-wave PAW DFT, in a supercell of 120 sites with one k-point away from Γ, Gaussian smearing of 0.01 eV and no symmetry, at 0 K and without vibrations, dispersion or spin–orbit coupling. Each charge starts from its own lowest site, structure and spin, which a search of many sites, rebonded shapes and random moves had found in r²SCAN and HSE06, without strain and with an older build. HSE06 relaxed the atoms to 0.005 eV/Å without strain, and to 0.01 at each strain of the series. DD-r²SCAN and r²SCAN each moved the atoms again, without strain. Each method has its own lattice and elastic constants, and its cutoff's middle is 510 eV in HSE06, 570 eV in DD-r²SCAN and 570 eV in r²SCAN. DD-r²SCAN is a dielectric-dependent global hybrid on r²SCAN, whose 45.6% of exact exchange is the inverse of r²SCAN's optical permittivity. G₀W₀ gives only the slope of the host's gap, on r²SCAN's orbitals and lattice and among 4×4×4 k-points. Each relaxed cell was searched for lower electronic states, with an open shell's net spin held. A strained one starts from the unstrained structure and magnetic order, so another form may come lower under strain. Dipoles come from the stress less the perfect supercell's, averaged over the defect's own symmetry. Charged formation energies have Kumagai and Oba's correction, with r²SCAN's static permittivity and its slope in the strain. Their dipoles take the band edge's own slope, in place of the program's estimated offset.", "known_error": "Against measurements, and as a share of their mean size, HSE06 missed the volumes of 12 dopants in Si, Ge, GaAs and diamond by 20% on average, the pressure shifts of 16 levels in Si, Ge, GaAs and InP by 19%, and the traceless dipoles of 6 defects in Si and diamond by 26%, with every clear sign right. Most of those levels' shifts are largely the band's own. No other host was checked, and so no oxide or nitride.", "definitions": "Strain and stress are positive in tension. The conventional cell's a lies along x and its b in the plane of x and y, and tensors are listed as xx, yy, zz, yz, xz and xy. The elastic dipole is minus the formation energy's slope in the strain, with the atoms' chemical potentials fixed. The relaxation volume is that energy's slope in the pressure, where 1 Å³ is 6.24 meV/GPa. It's the crystal's change of volume at a fixed number of sites. An atom's listed neighbours are only its nearest, and may leave out bonds that are over about a tenth longer. So these volumes and the series leave out the new site that a vacancy's atom may take elsewhere, which its formation volume and enthalpy would include. A charged defect's values depend on where its electrons go, and have the Fermi level tied to the valence band's top unless they name the conduction band. Where a strain splits either edge, dipoles and slopes take its mean, while the series takes the highest valence state and the lowest conduction one. Under biaxial strain the crystal is a film on the named plane with a free face, and under uniaxial stress a bar along the named direction with free sides, both by linear elasticity. Slopes are for the printed orientation under each equivalent plane or direction. The series takes at each sign the one that lowers the energy most, as if the defect could turn.", "notes": ["By the search it can also take the charge -3, -1, +1 and +2, at which it wasn't strained.", "All the methods share a supercell and k-point that needn't have the host's symmetry. Where an unpaired electron has nearly equal orbitals to choose from, that can pick one or turn the dipole."], "host_crystal": {"space_group": "Fm-3m", "a_b_c_Å": {"HSE06": [5.468, 5.468, 5.468], "DD-r²SCAN": [5.404, 5.404, 5.404], "r²SCAN": [5.438, 5.438, 5.438]}, "volume_per_atom_Å3": {"HSE06": 13.62, "DD-r²SCAN": 13.15, "r²SCAN": 13.4}, "bulk_modulus_GPa": {"HSE06": 83, "DD-r²SCAN": 95, "r²SCAN": 89}, "elastic_constants_in_HSE06_GPa": {"C11": 165, "C12": 43, "C44": 32}, "band_gap_eV": {"HSE06": 9.34, "DD-r²SCAN": 12.89, "r²SCAN": 8.03}, "gap_under_pressure_meV_per_GPa": {"HSE06": 76.0, "DD-r²SCAN": 70.9, "r²SCAN": 67.1, "G₀W₀": 65.9}, "dipole_to_add_per_unit_charge_for_the_conduction_band_in_HSE06_eV": [6.3, 6.3, 6.3, 0.0, 0.0, 0.0]}, "states": [{"charge": -2, "net_spin_μB": 1, "structure_in_HSE06": {"point_group_within_0.04_Å": "m", "in_words": "One O has 3 Ca at 2.31 to 2.32 Å and 3 F at 2.71 to 2.72 Å, and lies 0.15 Å from a site of F, which in the perfect crystal has 4 neighbours at a mean 2.37 Å. A site of Ca, which in the perfect crystal has 8 neighbours at a mean 2.37 Å, is empty, with 1 O at 2.52 Å and 7 F at 2.62 to 2.65 Å from its middle. The largest moments, in μB, are 0.91 on O.", "nearest_atoms_Å": ["O -0.73 0.73 -0.72", "Ca -1.99 1.98 0.76", "Ca -1.98 -0.77 -1.97", "Ca 0.77 1.97 -1.98", "F 2.24 0.78 2.23", "F 2.25 -2.25 2.23", "F -0.79 -2.26 -0.79", "F 2.25 -2.25 -0.80", "F -0.79 -2.24 2.25", "F 2.27 0.78 -0.80", "F -0.80 0.79 2.26", "F -0.65 0.65 -3.43", "F -0.65 3.44 -0.66", "F -3.45 0.65 -0.64"]}, "Bader_charges_and_volumes_in_HSE06": "O -0.80 e and 17.9 Å³; the perfect host's Ca +1.71 e and 11.4 Å³; the perfect host's F -0.86 e and 14.6 Å³", "elastic_dipole_eV": {"HSE06": [10.9, 10.9, 10.8, 0.1, -0.1, 0.0], "DD-r²SCAN": [11.5, 11.5, 11.5, 0.1, -0.1, 0.1], "r²SCAN": [10.4, 10.4, 10.4, 0.0, 0.0, 0.0]}, "relaxation_volume_Å3": {"HSE06": 20.8, "DD-r²SCAN": 19.5, "r²SCAN": 18.6}, "relaxation_volume_with_the_Fermi_level_at_the_conduction_band_Å3": {"HSE06": -3.5, "DD-r²SCAN": -3.2, "r²SCAN": -2.9}, "slopes_of_the_formation_energy": {"meV_per_%_of_biaxial_strain": {"(0 0 1)": {"HSE06": -161, "DD-r²SCAN": -165, "r²SCAN": -149}, "(0 1 0), (1 0 0)": {"HSE06": -160, "DD-r²SCAN": -165, "r²SCAN": -149}}, "meV_per_%_of_strain_under_uniaxial_stress": {"[1 1 0], [1 -1 0]": {"HSE06": -42, "DD-r²SCAN": -46, "r²SCAN": -39}, "[1 0 -1], [0 1 1]": {"HSE06": -43, "DD-r²SCAN": -47, "r²SCAN": -40}, "[1 0 1], [0 1 -1]": {"HSE06": -40, "DD-r²SCAN": -45, "r²SCAN": -39}}}}], "agreement_of_the_methods": "Each of the defect's volumes and slopes has 3 methods. Of the 7 that aren't close to zero, they agree on every sign, and their range is a median 13% of the largest size.", "series_in_HSE06": {"hydrostatic_pressure": {"volume_change_%": [-1.5, 0.0, 1.5], "pressure_GPa": [1.3, 0.0, -1.21], "band_gap_eV": [9.437, 9.341, 9.246], "charge_-2": {"change_in_formation_energy_meV": [156, 0, -163], "mean_distance_from_O_to_its_3_nearest_Ca_Å": [2.306, 2.317, 2.328], "mean_distance_from_an_empty_site_of_Ca_to_its_neighbours_Å": [2.588, 2.619, 2.65]}}, "biaxial_strain_on_(0 0 1)_unless_another_is_named": {"strain_%": [-2.0, -1.0, 0.0, 1.0, 2.0], "stress_GPa": [-3.94, -1.91, 0.0, 1.8, 3.49], "volume_change_per_unit_strain": 1.48, "band_gap_eV": [9.45, 9.402, 9.341, 9.188, 9.03], "rise_of_the_valence_top_beyond_its_mean_slope_meV": [63, 29, 0, 56, 113], "charge_-2": {"plane": ["(0 1 0)", "(0 1 0)", null, "(0 0 1)", "(0 0 1)"], "change_in_formation_energy_meV": [151, 88, 0, -279, -585], "mean_distance_from_O_to_its_3_nearest_Ca_Å": [2.296, 2.307, 2.317, 2.327, 2.338], "mean_distance_from_an_empty_site_of_Ca_to_its_neighbours_Å": [2.562, 2.589, 2.619, 2.649, 2.678]}}, "uniaxial_stress_along_[1 1 0]_unless_another_is_named": {"strain_%": [-1.0, 0.0, 1.0], "stress_GPa": [-0.98, 0.0, 0.94], "volume_change_per_unit_strain": 0.38, "band_gap_eV": [9.358, 9.341, 9.302], "rise_of_the_valence_top_beyond_its_mean_slope_meV": [7, 0, 14], "charge_-2": {"direction": ["[1 0 1]", null, "[1 0 -1]"], "change_in_formation_energy_meV": [22, 0, -74], "mean_distance_from_O_to_its_3_nearest_Ca_Å": [2.316, 2.317, 2.322], "mean_distance_from_an_empty_site_of_Ca_to_its_neighbours_Å": [2.611, 2.619, 2.626]}}}, "run_times": ["HSE06 relaxation and search for lower states of the perfect supercell, in the DFT code (120 atoms): 22 s on one H200.", "HSE06 relaxation and search for lower states, in the DFT code (119 atoms): 28 s on one H100.", "HSE06 relaxations and searches for lower states under strain of the perfect supercell, in the DFT code, 4 runs (120 atoms): 42 to 66 s each on one H200.", "HSE06 relaxations and searches for lower states under strain of the perfect supercell, in the DFT code (120 atoms): 7,676 s on 8 vCPUs (Intel Xeon).", "HSE06 relaxations and searches for lower states under strain, in the DFT code (119 atoms): 181 s on one H100.", "DD-r²SCAN relaxation and search for lower states of the perfect supercell, in the DFT code (120 atoms): 37 s on one H200.", "DD-r²SCAN relaxation and search for lower states, in the DFT code (119 atoms): 48 s on one H100.", "r²SCAN relaxation and search for lower states of the perfect supercell, in the DFT code (120 atoms): 142 s on 8 vCPUs (AMD EPYC).", "r²SCAN relaxation and search for lower states, in the DFT code (119 atoms): 322 s on 8 vCPUs (Intel Xeon)."]}